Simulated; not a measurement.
{"formula": "LiSr2RuN4", "space_group": "P2_1/m", "property": "effective masses", "method": {"name": "r²SCAN without spin–orbit coupling or phonons, as the bare bands' conductivity masses, averaged over each edge's carriers at 300 K", "program": "The DFT code and BoltzTraP2 26.3.1"}, "notes": ["A carrier's mass is the harmonic mean over directions.", "The distance to the next band is the least at one k-point, among the states within 0.1 eV of the edge.", "The moments are held in their order, which a real crystal may have lost at 300 K. Another order, even of nearly the same energy, can halve or double a heavy mass.", "The remaining notes are on the crystal's structure and ground state.", "r²SCAN can choose the wrong magnetic order, or give one to a crystal that really has none."], "caution": "Some of these results are doubtful; see the notes after them.", "structure": {"cell": {"a": 6.137, "b": 5.777, "c": 6.878, "beta": 106.54}, "sites": [["Li", "2e", 0.1925, 0.25, 0.3107], ["Sr", "2e", 0.725, 0.25, 0.4316], ["Sr", "2e", 0.7637, 0.25, 0.9415], ["Ru", "2e", 0.2226, 0.25, 0.8009], ["N", "2e", 0.3813, 0.25, 0.0646], ["N", "2e", 0.3954, 0.25, 0.6247], ["N", "4f", 0.0297, 0.0055, 0.7491]], "relaxed_in": "r²SCAN", "starting_structure": "a guess, made by putting other elements into another crystal's structure, and relaxing or resizing it with learned potentials"}, "values": {"electron_mass_mₑ": 3.9, "electron_masses_by_direction_mₑ": {"along b": 1.7, "at 5° from c": 7.5, "at 5° from the normal to the bc plane": 29}, "electron_density_of_states_mass_mₑ": 9.5, "effective_density_of_conduction_states_at_300_K_per_cm3": 7.3e+20, "distance_to_the_next_conduction_band_of_its_spin_eV": 0.0, "hole_mass_mₑ": 4.1, "hole_masses_by_direction_mₑ": {"along b": 1.7, "at 6° from c": 8.2, "at 6° from the normal to the bc plane": 32}, "hole_density_of_states_mass_mₑ": 10, "effective_density_of_valence_states_at_300_K_per_cm3": 8.5e+20, "distance_to_the_next_valence_band_of_its_spin_eV": 0.0}, "ground_state": {"method": "r²SCAN", "program": "dft", "energy_above_hull_meV_per_atom": 0, "magnetic_order": "antiferromagnetic"}, "notes_on_the_results": {"notes": ["Two bands of one spin meet at the valence top, to within 5 meV.", "HSE06 puts a band edge in another valley, so the masses may differ from these.", "The gap of these bands, 0.13 eV, is well under HSE06's, 0.91, but HSE06 can overstate the gaps of such compounds, so either may be the nearer.", "The real crystal may be a metal, without these band edges.", "The magnetic cell is twice as large as the crystal's primitive cell. That folds the bands, so the next band can be the same one, brought from another wavevector.", "The remaining notes are on the crystal's structure and ground state.", "Calculated moments can open a gap as narrow as this crystal's in one that is really a metal, as r²SCAN's do in TaSe₂, though a real gap may also be wider.", "The ground state leaves out spin–orbit coupling, which is strong on Ru, and can change or remove the moments, and with them the order and any gap."], "on_the_method": {"known_error": "We have no test on magnets or on bands as narrow as its electrons' and holes', whose masses depend strongly on the functional, and whose real carriers often hop as small polarons."}}, "run_times": {"this_property": ["r²SCAN single point with band energies, 7 runs (32 atoms, 105 k-points, spin-polarised): from 33 s (bands at 14 k-points) to 2.7 min (bands at 320 k-points) on 16 vCPUs (Intel Xeon), summing to 11 min.", "BoltzTraP2, band interpolation and Boltzmann transport (32 atoms, 14 bands, 552 irreducible k-points): 19 s on 4 vCPUs (Intel Xeon).", "Together these used 2.8 vCPU-hours."]}}